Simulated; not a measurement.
{"property": "binding of a point defect to a dislocation", "host": "Mo", "host_structure": "bcc", "dislocation": "⟨100⟩ edge dislocation", "burgers_vector": "⟨100⟩, 3.13 Å long", "line": "⟨011⟩", "glide_plane": "{011}", "defect": "interstitial O", "series": ["Interstitials at the ⟨100⟩ edge dislocation in Mo, by defect", "Interstitial O at the dislocations of Mo, by dislocation", "Interstitial O at the ⟨100⟩ edge dislocation in bcc elements, by host"], "definition": "The defect's energy in the perfect crystal less that at its best place found at the core, each over the same cell without it, so that a positive value means attraction. The defect is defined by the atoms added and removed, and may take any shape.", "cell": "A periodic cell of 588 atoms, 8.9 Å long along the line, has two straight dislocations of opposite sign. Each lies 20 Å from the nearest other, and the cell was strained to cancel its mean normal stresses across the line, which leaves shear stresses of up to 0.5 GPa. One dislocation takes the defect.", "method": "Plane-wave PAW DFT in our DFT code, at 0 K, with no vibrations or spin–orbit coupling. Every run has a cutoff of 330 eV (the middle of its fade, and below the program's default for many elements) and Gaussian smearing of 0.25 eV. PBEsol relaxed the structures, at its own lattice. The values in r²SCAN and RPBE are single points on those, scaled to each one's own volume. Each supercell's energy follows our DFT code's search for lower electronic states, magnetic ones included. The reference is a perfect supercell of 252 atoms with the same length along the line. Forces are under 0.02 eV/Å, with the atoms over 11 Å across the line from the defect held, on a 1×1×2 k-mesh that is shifted by a quarter step. Half-shifted meshes of 2×2×7 and 3×3×7 in the two cells, run from the same moments with no new search, change PBEsol's binding by +0.01 eV, which is added to each method's value. They also decide between places within 0.08 eV.", "search": "At the core the learned potential PET-MAD made 88 relaxations, from unlike hollows and other places and from random leaps. DFT relaxed 2 structures: the lowest of those. The perfect crystal was searched likewise, with 2 in DFT.", "known_errors": "This kind of calculation narrowly missed its check against measurements. r²SCAN gave 9 of 13 bindings within a factor of 1.5 (median error 18%), while H in Al, N in Fe, O in Ta and Ag in Al were 36 to 70% too weak. Differences between like cases had 13 of 16 signs right, but a median error of 53%, where 50% was allowed. That covers only the hosts Al, Fe, Ni, Cu, Ag, Ta and W. In a test with embedded-atom potentials, this cell bound a vacancy 3% more strongly in W and 0% more strongly in Fe than a cell over twice as wide. In 5 DFT repeats, a line at least half as long again changed the binding by 0.015 eV (3%) on average. In 11 random cases, a search twice as wide and from another seed changed none by over 0.03 eV (3%). On nine bindings in Al, Cu, Mo and W, eight of them in smaller cells, r²SCAN in VASP differed by 0.012 eV (2%) on average, and by at most 0.035 eV (9%). On 27 in Al, Nb and Ta it differed by 0.029 eV (4%) on average, and most for Fe, whose moments differed too: by 0.12 eV (14%) in Ta, and by 0.23 eV in Nb, where our DFT code found no binding. In 58 tests of r²SCAN, PBEsol and RPBE on small cells, these settings gave forces within 0.5% of those at 600 eV with the default cores.", "binding_energy_eV": {"PBEsol": 3.3, "r²SCAN": 3.35, "RPBE": 3.18}, "agreement": "All find attraction. They span 0.17 eV, or 5% of their mean size.", "by_place": {"about": "PBEsol's binding at each unlike place that it relaxed, on the relaxations' mesh, plus the finer meshes' change of the best place's binding. So the other rows can be 0.1 eV off.", "columns": ["x from the core's middle (Å)", "y", "the clean site's volume (% over the crystal's)", "nearest atoms", "binding (eV)"], "rows": [[0.0, 1.8, 13.5, "4 Mo at 2.02–2.03 Å", 3.3], [-0.8, 3.1, 14.4, "6 Mo at 2.09–2.25 Å", 2.69]]}, "structures_in_PBEsol": {"about": "Of the main states. Atoms are given in Å from the guest, with z along the line, and at the core y normal to {011}. The crystal's nearest neighbours are 2.71 Å apart. An interstitial's clean site is the six nearest atoms of the clean cell. A Löwdin charge depends on its basis, and suits only a comparison of the two places.", "clean_core": {"atoms_unlike_the_crystal's_by_common_neighbour_analysis_in_4.43_ang_of_line": {"other": 12}}, "at_the_core": {"ang_from_the_core's_middle": 1.8, "side": "away from the extra half-plane (stretched)", "clean_site's_Voronoi_volume_percent_over_the_crystal's": 13.5, "nearest_atoms": "4 Mo at 2.02–2.03 Å", "host_atoms_that_moved_over_0.3_bonds": 0, "Lowdin_charge_e": -0.54, "moment_added_to_the_cell_muB": 0.0, "atoms": ["O 0.00 0.00 0.00", "Mo 1.53 -0.75 1.08", "Mo -1.57 -0.62 -1.10", "Mo -0.95 1.36 1.17", "Mo 1.04 1.31 -1.16", "Mo -0.66 -3.03 -1.11", "Mo 2.83 1.48 1.11", "Mo -3.16 -0.54 1.12", "Mo 0.74 -3.15 1.09", "Mo 3.15 -0.67 -1.14", "Mo -2.89 1.58 -1.13", "Mo -0.67 1.27 -3.37", "Mo -2.05 -2.84 1.11", "Mo 0.95 1.32 3.30", "Mo -1.49 -0.54 3.37", "Mo 0.81 3.49 1.09", "Mo 1.46 -0.75 -3.36", "Mo -0.87 3.49 -1.12", "Mo 2.12 -2.98 -1.13"]}, "in_the_perfect_crystal": {"nearest_atoms": "6 Mo at 1.93–2.33 Å", "host_atoms_that_moved_over_0.3_bonds": 0, "Lowdin_charge_e": -0.56, "moment_added_to_the_cell_muB": 0.0, "atoms": ["O 0.00 0.00 0.00", "Mo -1.93 -0.10 -0.11", "Mo 1.93 -0.08 -0.14", "Mo -0.01 -0.07 2.13", "Mo 0.00 2.14 -0.09", "Mo -0.01 -2.29 -0.10", "Mo 0.00 -0.07 -2.33", "Mo 1.59 2.14 2.12", "Mo -1.60 2.14 2.12", "Mo 1.59 -2.29 2.11", "Mo -1.59 -2.29 2.12", "Mo -1.59 2.13 -2.32", "Mo 1.59 2.13 -2.32", "Mo 1.58 -2.29 -2.32", "Mo -1.59 -2.29 -2.32", "Mo 3.18 -0.08 2.13", "Mo -3.19 -0.08 2.13", "Mo -3.18 2.16 -0.10", "Mo 3.18 2.16 -0.10", "Mo 3.18 -2.32 -0.10", "Mo -3.19 -2.32 -0.10", "Mo -3.19 -0.08 -2.34", "Mo 3.19 -0.08 -2.35"]}}, "run_times": ["PBEsol relaxation of the host alone in the dipole's cell, with a search for lower electronic states, in our DFT code (588 atoms): 166 s on one H200.", "a search of a defect's sites and shapes, with the learned potential PET-MAD, 2 runs (252 to 588 atoms): 247 to 273 s each on 16 vCPUs (AMD EPYC, Intel Xeon).", "PBEsol relaxation of the defect in the dipole's cell, with a search for lower electronic states, in our DFT code, 2 runs (589 atoms): 169 to 172 s each on one H100.", "PBEsol single point of the host alone in the dipole's cell, on a finer mesh, in our DFT code (588 atoms): 70 s on one H200.", "PBEsol single point of the defect in the dipole's cell, on a finer mesh, in our DFT code (589 atoms): 81 s on one H100.", "r²SCAN single point of the defect in the dipole's cell, with a search for lower electronic states, in our DFT code (589 atoms): 264 s on one H100.", "r²SCAN single point of the host alone in the dipole's cell, with a search for lower electronic states, in our DFT code (588 atoms): 254 s on one H200.", "RPBE single point of the defect in the dipole's cell, with a search for lower electronic states, in our DFT code (589 atoms): 145 s on one H100.", "RPBE single point of the host alone in the dipole's cell, with a search for lower electronic states, in our DFT code (588 atoms): 136 s on one H200.", "PBEsol relaxation of the host alone in the perfect supercell, with a search for lower electronic states, in our DFT code (252 atoms): 1,207 s on 16 vCPUs (AMD EPYC).", "PBEsol relaxation of the defect in the perfect supercell, with a search for lower electronic states, in our DFT code, 2 runs (253 atoms): 2,555 to 3,007 s each on 16 vCPUs (Intel Xeon).", "PBEsol single point of the host alone in the perfect supercell, on a finer mesh, in our DFT code (252 atoms): 23 s on one H200.", "PBEsol single point of the defect in the perfect supercell, on a finer mesh, in our DFT code (253 atoms): 36 s on one H100.", "r²SCAN single point of the defect in the perfect supercell, with a search for lower electronic states, in our DFT code (253 atoms): 54 s on one H100.", "r²SCAN single point of the host alone in the perfect supercell, with a search for lower electronic states, in our DFT code (252 atoms): 2,073 s on 16 vCPUs (AMD EPYC).", "RPBE single point of the defect in the perfect supercell, with a search for lower electronic states, in our DFT code (253 atoms): 32 s on one H100.", "RPBE single point of the host alone in the perfect supercell, with a search for lower electronic states, in our DFT code (252 atoms): 1,298 s on 16 vCPUs (AMD EPYC)."]}